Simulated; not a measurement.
{"interface": "coincidence interface of Al3Sc(111) with Ta-terminated WC-type TaN(0001)", "series": ["Clean interfaces of Al3Sc(111) with liners and caps", "Clean interfaces of conductors with Ta-terminated WC-type TaN(0001)"], "method": "Plane-wave PAW r²SCAN in our DFT code, at 0 K, with a smooth cutoff centred on 510 eV. The cell is a superlattice of 156 atoms and 87 Å², with no vacuum. The wire, Al3Sc, has its own lattice, and its partner is strained to fit. The atoms and the period were relaxed with 3×3 k-points in the plane and 0.25 eV of Gaussian smearing. The works are from single points with 4×4 k-points and 0.2 eV, extrapolated to no smearing, each with a search for lower electronic states, magnetic ones included. The superlattice's k-points are staggered along z on purpose, for which our DFT code can warn of an asymmetric mesh. A parted cell has 13 Å of vacuum and a dipole correction, and was shaken and relaxed, with the atoms at the superlattice's second interface held. No reconstruction of a bare face was searched for. r²SCAN+rVV10, PBEsol and RPBE are single points on those structures, scaled to their own volumes of Al3Sc.", "search": "The learned potentials PET-MAD-XS and PET-MAD proposed forms of a slab, in three independent searches. They made 84 relaxations and 176 short anneals, over translations of one crystal and over the number of Al3Sc formula units at the interface. DFT's low forms then had 4 anneals of 20 ps on another learned potential. The orientation and the partner's termination were chosen, and not searched. The interface was kept sharp, so mixing and reaction weren't tried. The wire's termination was chosen too, and it kept its formula, though a real interface may be richer in one of its elements. r²SCAN relaxed 9 of the forms. The lowest (on the finer mesh, where several were close), or a more symmetric one within 0.03 eV of it, was closed into the superlattice, whose second interface is as cut. That was relaxed again when shaken. Nothing there was over 0.05 eV lower.", "known_errors": "On the same structures of nine interfaces with small repeats and no magnetic metal, two of them with compound wires, VASP's r²SCAN (with rVV10 for one), on other k-points, gave works of separation within 0.05 J/m², and within 1.4%, of our DFT code's. In 12 interfaces with elemental wires that were drawn at random, and in five on SiO2, further anneals of twice the length, from another seed, found no form over 0.05 eV lower. No conductor's thickness was tested. A real liner is often amorphous, off its formula, oxidised or mixed with the wire, and a small cell has no widely spaced misfit dislocations.", "lab_check": "This sort missed its lab check, of works of adhesion. Differences between pairs were off by 1.35 J/m², or 143% of their measured size. Ours was the weakest of the one to three interfaces that we calculated for a pair. Those are at 0 K, and their bare faces can be far more reactive than real ones, while most measurements were made hot.", "doubts": ["Some of these results are doubtful; see the notes after them."], "works": {"about": "The work of adhesion parts the two materials, and leaves a perfect face of Al3Sc. It's also the work of separation. The last work parts the wire itself, and leaves its 12 nearest atoms in the cell on the partner, in the nearest minimum.", "work_of_adhesion_J_m2": {"r²SCAN": 4.36, "r²SCAN+rVV10": 4.82, "PBEsol": 4.43, "RPBE": 3.76}, "work_of_parting_within_the_wire_J_m2": {"r²SCAN": 2.73, "r²SCAN+rVV10": 3.08, "PBEsol": 2.88, "RPBE": 2.33}, "weaker_cut_by_the_works_of_separation_and_of_parting": {"within the wire": ["r²SCAN", "r²SCAN+rVV10", "PBEsol", "RPBE"]}}, "r²SCAN": {"surface_cells_of_wire_and_partner": [1, 4], "angle_between_their_shortest_lattice_vectors_deg": 0.0, "wire_strain_percent": 0, "partner_principal_strains_percent": [-1.6, -1.6], "wire_thickness_A": 14.3, "partner_thickness_A": 11.1, "wire_atoms_in_a_full_layer": 12, "wire_atoms_added_at_the_interface": 0, "wires_outer_layers": [{"atoms": 12, "spacing_from_the_partners_first_layer_A": 2.37}], "pairs_across_the_interface": {"Al-N": {"shortest_A": 3.78}, "Al-Ta": {"shortest_A": 2.82, "within_3.49_A": {"pairs_per_nm2": 31.1, "mean_A": 2.85}}, "Sc-N": {"shortest_A": 4.02}, "Sc-Ta": {"shortest_A": 3.06, "within_4.08_A": {"pairs_per_nm2": 10.4, "mean_A": 3.06}}}, "layers": {"the wire's first layer": {"Al": {"atoms": 9, "range_of_heights_A": 0.0}, "Sc": {"atoms": 3, "range_of_heights_A": 0.0}}, "the partner's first layer": {"Ta": {"atoms": 12, "range_of_heights_A": 0.09}}, "the wire's middle": {"Al": {"atoms": 18}, "Sc": {"atoms": 6}}, "the partner's middle": {"N": {"atoms": 12}, "Ta": {"atoms": 24}}}, "work_functions_of_the_bare_faces_eV": {"wire": 4.39, "partner, as strained": 5.17}, "sum_of_the_sizes_of_the_atoms_moments_muB": {"joined": 0.0, "parted between the materials": 0.0, "parted within the wire": 5.1}, "with_more_or_fewer_of_the_wires_atoms": {"about": "These are on the relaxations' mesh, with atoms taken from or given to bulk Al3Sc. The search's slabs have only about 8 Å of the wire, with a free face, and could slide and rebuild.", "lowest_slab_found_by_atoms_added_eV": {"-4": 7.38, "0": 0.0, "+4": 8.04, "+12": 2.01}}}, "structure": {"about": "The superlattice's repeat, relaxed in r²SCAN, in Å. The interface is at z = 12.71, with the wire below it, and x is the wire's [10-1].", "cell": [[5.779, 0.0, 0.0], [-2.89, 5.005, 0.0], [-2.89, 1.668, 25.415]], "atoms": ["Sc -1.443 4.174 1.955", "Al 2.871 1.683 1.982", "Al 1.446 4.151 1.982", "Al 0.021 1.683 1.982", "Sc 1.446 2.505 4.330", "Al -2.883 5.005 4.352", "Al -1.443 2.511 4.352", "Al -0.003 5.005 4.352", "Sc 4.336 0.837 6.710", "Al 0.001 3.340 6.711", "Al 1.446 0.836 6.711", "Al 2.892 3.340 6.711", "Al 2.907 1.662 9.068", "Al 1.446 4.192 9.068", "Al -0.014 1.662 9.068", "Sc -1.443 4.174 9.103", "Sc 1.446 2.505 11.351", "Al -2.858 4.991 11.579", "Al -1.443 2.540 11.579", "Al -0.029 4.991 11.579", "Ta -4.333 5.842 13.827", "Ta 0.001 3.340 13.914", "Ta -2.888 3.340 13.914", "Ta -1.443 5.842 13.914", "N -2.892 5.010 15.359", "N -1.443 2.501 15.359", "N 0.006 5.010 15.359", "N 1.446 2.505 15.375", "Ta -4.333 5.842 16.792", "Ta 0.002 3.339 16.800", "Ta -2.888 3.339 16.800", "Ta -1.443 5.842 16.800", "N -2.891 5.009 18.251", "N -1.443 2.502 18.251", "N 0.004 5.009 18.251", "N 1.446 2.505 18.253", "Ta 0.001 3.340 19.702", "Ta -2.888 3.340 19.702", "Ta -1.443 5.842 19.702", "Ta -4.333 5.842 19.707", "N 1.446 2.505 21.137", "N -2.895 5.012 21.141", "N -1.443 2.498 21.141", "N 0.008 5.012 21.141", "Ta -0.001 3.341 22.597", "Ta -2.886 3.341 22.597", "Ta -1.443 5.839 22.597", "Ta -4.333 5.842 22.645", "Al -2.831 4.975 24.921", "Al -1.443 2.571 24.921", "Al -0.055 4.975 24.921", "Sc 1.446 2.505 25.113"]}, "notes_on_the_results": {"doubts": ["For the cell that is parted in the wire our DFT code warned of lost_moment (in PBEsol and RPBE)."]}, "run_times": ["search for the interface's forms with the learned potentials PET-MAD-XS and PET-MAD, 3 runs (132 atoms): 444 to 1,107 s each on 16 vCPUs (AMD EPYC, Intel Xeon).", "r²SCAN relaxation of a bulk crystal, in our DFT code, 2 runs (2 to 4 atoms): 8 to 16 s each on 8 vCPUs (AMD EPYC).", "r²SCAN relaxation, in our DFT code, 14 runs (128 to 156 atoms): 9 to 25 s each on one H200.", "r²SCAN relaxation, in our DFT code (136 atoms): 30 s on one H100.", "anneals by molecular dynamics, and relaxations with a learned potential, and not DFT (132 atoms): 508 s on one shared H100.", "r²SCAN single point, in our DFT code, 6 runs (132 to 156 atoms): 10 to 239 s each on one H200.", "search for the second interface's translation with the learned potential PET-MAD (156 atoms): 46 s on 8 vCPUs (AMD EPYC).", "r²SCAN+rVV10 relaxation of a bulk crystal, in our DFT code (4 atoms): 12 s on 8 vCPUs (AMD EPYC).", "r²SCAN+rVV10 single point, in our DFT code, 3 runs (156 atoms): 54 to 196 s each on one H200.", "PBEsol relaxation of a bulk crystal, in our DFT code (4 atoms): 10 s on 8 vCPUs (AMD EPYC).", "PBEsol single point, in our DFT code, 3 runs (156 atoms): 29 to 46 s each on one H200.", "RPBE relaxation of a bulk crystal, in our DFT code (4 atoms): 9 s on 8 vCPUs (AMD EPYC).", "RPBE single point, in our DFT code, 3 runs (156 atoms): 31 to 121 s each on one H200."]}